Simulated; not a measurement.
{"material": "Fm-3m Na₂S(111) on R-3c AlF₃(0001)", "family": "junctions of semiconductors and insulators", "design": {"substrate": "AlF3", "film": "Na2S", "fit": 1}, "method": "One abrupt interface between two stoichiometric slabs in vacuum, at 0 K, with the film strained to the substrate. Indices are on the axes of each space group's standard setting. Each crystal was relaxed beforehand in r²SCAN+rVV10 in VASP. The learned potential PET-MAD ranked its faces and endings, and with D3 chose the arrangement, and but for magnetic metals and some other magnets set the film's thinning and inner displacements and each slab's far face, which DFT holds as they are. r²SCAN+rVV10 in our DFT code (PAW, 480 eV, dipole correction) relaxed up to 6 Å on each side of the interface, and the same atoms of each slab alone, for up to three pairs of endings. The values are those of the pair with the highest work of separation less the cost of its two cuts, which is the potential's less what the bare slabs gain in DFT. Band edges are those of the unstrained bulk crystals in HSE06, plus any spin–orbit shift from r²SCAN in VASP, lined up by the atoms' potentials in each slab's middle, and followed to the interface along any field there.", "check_against_measurements": {"summary": "The valence offsets were compared with published measurements on 103 pairs, whatever face was measured, and the conduction offsets on 40, many of them derived from measured gaps. They were 0.91 and 0.93 eV off (root mean square). Half of the valence offsets were within 0.38 eV, but 19 missed by over 1 eV, and the worst by 3.9 eV. Sorted afterwards, those with a face that is said to be made neutral by a partly filled plane, or with a warning of a field, did no better than predicting no change, and those with a gap of over 6 eV were about 1.2 eV off. The work and the dipole are unchecked. About a fifth of the library was added after this comparison: most of its magnets, ordered alloys and semimetals, every crystal of over 24 atoms, and those with Pr, Nd or a noble gas.", "properties": {"valence offset": {"bar": "missed, with a mean error in a change of 0.92 eV, against a bar of 0.35 and 1.76 for predicting no change", "least_change_taken_as_resolved": "0.95 eV"}, "conduction offset": {"bar": "missed, with a mean error in a change of 0.70 eV, against a bar of 0.35 and 1.42 for predicting no change", "least_change_taken_as_resolved": "0.95 eV"}}}, "known_limit": "Our DFT code often warns that a k-mesh, which is shifted off Γ, lacks the crystal's symmetry. For 107 bulk crystals with that warning, the HSE06 gaps were within 0.1 eV of VASP's. Its effect on the slabs is untested.", "warnings": ["Nothing tests how far the two crystals would react in time, or whether this interface could be grown. Other faces, endings or oxygen contents can give very different values."], "caution": "Some of these results are doubtful; see the notes after them.", "substrate": {"formula": "AlF3", "space_group": "R-3c", "lattice_lengths_A": [4.795, 4.795, 12.48], "face": "(0001)", "cells_in_the_ending": 2, "outer_planes_before_relaxing": "F, Al at 1.0 Å, F₅ at 2.1 Å", "on_the_relaxed_bare_face": "each element's outermost atom lies at a depth of 0.0 Å for F and 1.6 Å for Al", "hse06_gap_eV": 10.75, "r2scan_rvv10_gap_without_spin_orbit_coupling_eV": 9.22, "spin_orbit_coupling_included": false, "bare_ionisation_energy_eV": 13.36, "bare_electron_affinity_eV": 2.61}, "film": {"formula": "Na2S", "space_group": "Fm-3m", "lattice_lengths_A": [6.476, 6.476, 6.476], "face": "(111)", "cells_in_the_ending": 1, "outer_planes_before_relaxing": "Na, S at 0.9 Å, Na at 1.9 Å", "on_the_relaxed_bare_face": "each element's outermost atom lies at a depth of 0.0 Å for Na and 0.7 Å for S", "note": "The lattice lengths are the unstrained crystal's, and the bare levels the strained film's.", "hse06_gap_eV": 3.59, "r2scan_rvv10_gap_without_spin_orbit_coupling_eV": 3.07, "spin_orbit_coupling_included": false, "bare_ionisation_energy_eV": 5.04, "bare_electron_affinity_eV": 1.45}, "fit": "2 cells of Na₂S(111) on 2 of AlF₃(0001), with [10-1] along [11-20], in 39.8 Å² and 102 atoms; the film is strained by +4.7% and +4.7% in the plane and −2.7% along its normal", "values": {"valence_offset_eV": 5.88, "conduction_offset_eV": -1.28, "work_of_separation_J_per_m2": 0.99, "shortest_distance_across_A": 2.2, "interface_dipole_eV": -2.44, "alignment": "straddling (type I), with the lower conduction edge in Na₂S and the higher valence edge in Na₂S"}, "standard_errors": {}, "definitions": {"valence_offset_eV": "The film's valence edge less the substrate's.", "conduction_offset_eV": "The film's conduction edge less the substrate's.", "work_of_separation_J_per_m2": "The energy to part the interface into two relaxed slabs, with the film still strained.", "shortest_distance_across_A": "The shortest distance between an atom of the substrate and one of the film.", "interface_dipole_eV": "How far joining raises the film's levels against the substrate's, from where a common vacuum level puts them."}, "search": ["the learned potential PET-MAD, with D3's dispersion, relaxed 32 placings of 2 pairs of endings, and has a work of separation of 1.08 J/m² for this one", "AlF₃(0001) is made neutral by a partly filled outer plane, and ends, before relaxing and in 2 cells of its face, in F, Al at 1.0 Å, F₅ at 2.1 Å", "Na₂S ends, before relaxing and in one cell of its face, in Na, S at 0.9 Å, Na at 1.9 Å"], "other_endings": ["in the same DFT with AlF₃ ending in F₃, Al₂ at 1.0 Å, F₆ at 2.1 Å, which ranks 0.78 J/m² behind: valence offset +8.95 eV, conduction offset +1.78 eV, dipole −0.47 eV and work of separation 0.27 J/m², with a bare ionisation energy of 14.45 eV for AlF₃ and Na–F nearest across (its joined cell's furthest atom, of F, moved 1.82 Å; less sure, for a rearranged joined cell and a rearranged bare slab)"], "bonding": "shortest distance across 2.20 Å (Na–F, the film's atom first); contacts within 1.17 times their covalent radii and 0.7 Å of both atoms' shortest: Na–F 15.1 per nm² at 2.20–2.60 Å, S–Al 2.5 per nm² at 2.21 Å", "structure": {"cell_A": [[-2.398, 4.153, 0.0], [-7.193, -4.153, 0.0], [0.0, 0.0, 51.2]], "symbols": "F Al F F F F F Al Al F F F F F F Al Al F F F F F F Al Al F F F F F F Al Al F F F F F F Al Al F F F F F F Al Al F F F F F F Al Al F F F F F F Al Al F F F F F Al F Na S Na Na S Na Na S Na Na S Na Na S Na Na S Na Na S Na Na S Na Na S Na Na S Na", "substrate_atoms": 72, "positions_from_the_learned_potential_A": [[-2.37, 1.57, 6.82], [-2.34, 1.44, 8.44], [-3.86, 1.64, 9.21], [-1.7, 0.05, 9.2], [-3.75, -1.42, 9.17], [-6.4, -2.19, 9.09], [-8.69, -1.43, 9.24], [-2.48, -1.36, 10.24], [-7.21, -1.46, 10.34], [-3.3, -0.19, 11.36], [-5.31, 1.41, 11.32], [-3.36, 3.02, 11.29], [-8.12, -0.23, 11.27], [-7.75, -2.79, 11.35], [-5.76, -1.04, 11.28], [-4.79, 0.04, 12.35], [-2.41, 4.12, 12.36], [-1.44, 0.24, 13.42], [-1.88, 2.75, 13.37], [-3.85, 1.14, 13.42], [-6.24, 0.28, 13.4], [-4.33, -1.38, 13.38], [-6.24, -3.06, 13.38], [-2.4, 1.38, 14.44], [-7.19, 1.38, 14.44], [-3.35, 2.5, 15.48], [-2.88, -0.0, 15.48], [-0.96, 1.66, 15.48], [-5.75, -1.66, 15.48], [-7.68, -0.0, 15.48], [-5.75, 1.66, 15.48], [-4.8, 2.77, 16.52], [-7.19, -1.38, 16.52], [-8.63, -1.11, 17.56], [-6.71, -2.77, 17.56], [-1.44, -0.27, 17.56], [-3.84, -1.11, 17.56], [-4.31, 1.38, 17.56], [-6.24, -0.27, 17.56], [-2.4, 4.15, 18.6], [-4.8, -0.0, 18.6], [-0.96, 1.11, 19.64], [-2.88, 2.77, 19.64], [-8.15, 0.27, 19.64], [-5.75, 1.11, 19.64], [-5.28, -1.38, 19.64], [-3.35, 0.27, 19.64], [-2.4, 1.38, 20.68], [-7.19, 1.38, 20.68], [-6.25, -2.51, 21.7], [-6.69, 0.01, 21.74], [-1.46, 2.53, 21.7], [-3.82, 1.65, 21.8], [-1.9, 0.01, 21.75], [-3.82, -1.68, 21.77], [-7.21, -1.39, 22.73], [-2.37, -1.36, 22.79], [-8.14, -0.29, 23.8], [-7.73, -2.76, 23.75], [-5.71, -1.18, 23.73], [-3.41, -0.26, 23.8], [-5.27, 1.47, 23.98], [-3.38, 3.09, 23.92], [-7.13, -4.02, 24.87], [-4.9, -0.04, 24.79], [-6.1, -0.11, 25.97], [-6.17, -2.97, 25.83], [-1.35, 0.47, 25.99], [-1.99, 2.86, 26.03], [-3.69, 0.16, 26.14], [-2.57, 1.43, 26.91], [-4.08, 2.17, 27.37], [-9.22, 0.12, 44.38], [-6.82, -1.27, 43.64], [-6.82, 1.5, 42.73], [-6.82, -1.27, 40.86], [-6.82, 1.5, 39.99], [-9.22, 0.12, 39.12], [-6.82, 1.5, 37.23], [-9.22, 0.12, 36.35], [-6.82, -1.27, 35.48], [-9.22, 0.12, 33.59], [-6.86, -1.27, 32.8], [-6.82, 1.55, 31.96], [-6.83, -1.16, 30.11], [-1.71, 1.37, 28.96], [-6.43, -3.68, 27.86], [-4.42, 0.12, 44.38], [-4.42, 2.89, 43.64], [-2.02, 1.5, 42.73], [-4.43, 2.89, 40.86], [-2.03, 1.5, 39.99], [-4.42, 0.12, 39.12], [-2.03, 1.5, 37.23], [-4.42, 0.12, 36.35], [-4.42, 2.89, 35.48], [-4.42, 0.12, 33.59], [-4.38, 2.88, 32.68], [-2.04, 1.45, 31.81], [-4.43, 2.78, 29.6], [-4.56, -2.52, 29.33], [-5.21, 0.05, 27.96]], "relaxed_positions_A": [[-2.37, 1.57, 6.82], [-2.34, 1.44, 8.44], [-3.86, 1.64, 9.21], [-1.7, 0.05, 9.2], [-3.75, -1.42, 9.17], [-6.4, -2.19, 9.09], [-8.69, -1.43, 9.24], [-2.48, -1.36, 10.24], [-7.21, -1.46, 10.34], [-3.3, -0.19, 11.36], [-5.31, 1.41, 11.32], [-3.36, 3.02, 11.29], [-8.12, -0.23, 11.27], [-7.75, -2.79, 11.35], [-5.76, -1.04, 11.28], [-4.79, 0.04, 12.35], [-2.41, 4.12, 12.36], [-1.44, 0.24, 13.42], [-1.88, 2.75, 13.37], [-3.85, 1.14, 13.42], [-6.24, 0.28, 13.4], [-4.33, -1.38, 13.38], [-6.24, -3.06, 13.38], [-2.4, 1.38, 14.44], [-7.19, 1.38, 14.44], [-3.35, 2.5, 15.48], [-2.88, 0.0, 15.48], [-0.96, 1.66, 15.48], [-5.75, -1.66, 15.48], [-7.68, 0.0, 15.48], [-5.75, 1.66, 15.48], [-4.8, 2.77, 16.52], [-7.19, -1.38, 16.52], [-8.63, -1.11, 17.56], [-6.71, -2.77, 17.56], [-1.44, -0.27, 17.56], [-3.84, -1.11, 17.56], [-4.31, 1.38, 17.56], [-6.24, -0.27, 17.56], [-2.4, 4.15, 18.6], [-4.8, 0.0, 18.6], [-0.96, 1.11, 19.64], [-2.88, 2.77, 19.64], [-8.15, 0.27, 19.64], [-5.75, 1.11, 19.64], [-5.28, -1.38, 19.64], [-3.35, 0.27, 19.64], [-2.4, 1.38, 20.68], [-7.19, 1.38, 20.68], [-6.25, -2.5, 21.69], [-6.7, -0.0, 21.72], [-1.45, 2.52, 21.69], [-3.82, 1.65, 21.78], [-1.91, 0.0, 21.73], [-3.81, -1.69, 21.75], [-7.21, -1.39, 22.74], [-2.37, -1.36, 22.8], [-8.14, -0.29, 23.78], [-7.72, -2.77, 23.74], [-5.71, -1.17, 23.72], [-3.42, -0.28, 23.79], [-5.25, 1.45, 23.96], [-3.38, 3.1, 23.89], [-7.13, -4.03, 24.88], [-4.89, -0.05, 24.8], [-6.1, -0.1, 25.97], [-6.17, -2.98, 25.82], [-1.35, 0.46, 25.97], [-1.99, 2.84, 25.98], [-3.69, 0.18, 26.11], [-2.54, 1.43, 26.93], [-4.05, 2.18, 27.36], [-9.22, 0.14, 44.43], [-6.82, -1.25, 43.69], [-6.82, 1.52, 42.78], [-6.82, -1.25, 40.91], [-6.82, 1.52, 40.04], [-9.22, 0.14, 39.16], [-6.82, 1.52, 37.27], [-9.22, 0.14, 36.4], [-6.82, -1.25, 35.52], [-9.22, 0.14, 33.63], [-6.86, -1.24, 32.82], [-6.81, 1.58, 31.97], [-6.81, -1.14, 30.15], [-1.67, 1.39, 28.95], [-6.41, -3.72, 27.87], [-4.42, 0.14, 44.43], [-4.42, 2.91, 43.69], [-2.02, 1.52, 42.78], [-4.42, 2.91, 40.91], [-2.03, 1.52, 40.04], [-4.42, 0.14, 39.16], [-2.02, 1.52, 37.27], [-4.42, 0.14, 36.4], [-4.42, 2.91, 35.52], [-4.42, 0.14, 33.63], [-4.38, 2.9, 32.68], [-2.03, 1.47, 31.85], [-4.43, 2.8, 29.63], [-4.54, -2.49, 29.3], [-5.18, 0.04, 27.96]], "largest_force_eV_per_A": 0.04}, "notes_on_the_results": {"warnings": ["AlF₃'s bare levels, and so the dipole, are those of its partly filled plane, and may be far from a real surface's. So may the line-up, where the crystals hardly bond.", "The joined cell has rearranged, moving an atom of F in AlF₃ by 2.2 Å, and another search could end elsewhere.", "Alone, the slab of AlF₃ has rearranged, moving an atom of F by 1.5 Å. Its bare levels are that slab's, and the work is measured against it."]}, "run_times": ["structure search with the learned potential PET-MAD and D3 (102 atoms): 614 s on 16 vCPUs (AMD EPYC).", "r²SCAN+rVV10 potentials and edges of a bulk crystal in our DFT code, 2 runs (3 to 8 atoms): 4 to 9 s each on 16 vCPUs (AMD EPYC).", "HSE06 band edges of a bulk crystal in our DFT code, 2 runs (3 to 8 atoms): 6 to 10 s each on 16 vCPUs (AMD EPYC, Intel Xeon).", "r²SCAN+rVV10 relaxation of a slab in our DFT code, 5 runs (30 to 102 atoms): 27 to 336 s each on 16 vCPUs (AMD EPYC, Intel Xeon).", "r²SCAN+rVV10 single point of a slab in our DFT code, 5 runs (30 to 102 atoms): 24 to 177 s each on 16 vCPUs (AMD EPYC, Intel Xeon)."]}